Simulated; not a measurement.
{"formula": "Rb6OsP4", "space_group": "P6_3mc", "property": "Bader charges", "method": {"name": "r²SCAN+rVV10, with Bader's analysis of the density", "program": "our DFT code", "known_error": "In our tests on over 100 crystals, our DFT code's and VASP's mean charges of an element differed by 0.01 e in the median, and by about 0.3 e at most, in perchlorates, where our DFT code's match a calculation with all the electrons."}, "notes": ["A Bader charge is not an oxidation state: in a salt it's usually smaller, and in an alloy it also counts how the atoms share the space.", "Our own script averages the atoms' charges, and gives any maximum of the density on a bond between two like atoms of a non-metal or metalloid to those atoms.", "The values leave out spin–orbit coupling.", "The remaining notes are on the crystal's structure and ground state.", "The magnetic orders were compared without spin–orbit coupling, which is strong on Os, and can change which is lowest.", "r²SCAN+rVV10 can choose the wrong magnetic order, or give one to a crystal that really has none."], "caution": "The crystal's structure or ground state is in some doubt; see the notes after the results.", "values": {"mean_charges_e": {"Rb": 0.71, "Os": 0.02, "P": -1.07}, "mean_basin_volumes_Å3": {"Rb": 32.4, "Os": 21.4, "P": 40.3}}, "structure": {"cell": {"a": 10.311, "c": 8.196}, "sites": [["Rb", "6c", 0.1435, 0.8565, 0], ["Rb", "6c", 0.4664, 0.5336, 0.3132], ["Os", "2b", "1/3", "2/3", 0.7065], ["P", "2b", "1/3", "2/3", 0.9824], ["P", "6c", 0.2132, 0.7868, 0.6194]], "relaxed_in": "r²SCAN+rVV10", "starting_structure": "a guess, made by putting other elements into another crystal's structure, and relaxing or resizing it with learned potentials"}, "ground_state": {"method": "r²SCAN+rVV10", "program": "our DFT code", "energy_above_hull_meV_per_atom": 32, "magnetic_order": "antiferromagnetic"}, "notes_on_the_results": {"notes": ["The remaining notes are on the crystal's structure and ground state.", "Calculated moments can open a gap as narrow as this crystal's in one that is really a metal, as r²SCAN's do in TaSe₂, though a real gap may also be wider."]}, "run_times": {"this_property": ["Our DFT code, r²SCAN+rVV10 single point with Bader charges (44 atoms, 75 k-points, spin-polarised): 9.0 min on 16 vCPUs (AMD EPYC)."]}}